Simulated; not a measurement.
{"formula": "PuCm2O6", "space_group": "P-3m1", "property": "plasma frequency and Fermi velocity", "method": {"name": "r²SCAN+U (U = 1 eV on Pu)", "program": "The DFT code and BoltzTraP2 26.3.1", "known_error": "In our tests on 28 metals, its plasma frequencies missed the measured ones by 13% in the median and were mostly too high, most of all in the magnets Fe and FeSn, at 1.7 and 2.6 times the measured."}, "notes": ["BoltzTraP2 interpolated the bands from 449 irreducible k-points. The sums over the Fermi surface are at 300 K, without spin–orbit coupling. The plasma frequency is Drude's, unscreened. All electrons are taken to have one mean free path λ, which isn't calculated. Correlations that make electrons heavier are left out.", "In reality an actinide's 5f bands are much changed by spin–orbit coupling and by correlation, which are left out, so these figures are only a rough guide wherever those bands reach the Fermi level.", "These figures depend on the U, and this method can leave a real Mott insulator metallic.", "These are the figures of the magnetic order that is given, and can change much with that order.", "The remaining notes are on the crystal's structure and ground state.", "Nearly all the compounds of Cm from which the hull is built are copies of like elements' compounds, so a missing competing phase is likelier than usual.", "r²SCAN+U can choose the wrong magnetic order, or give one to a crystal that really has none."], "caution": "Some of these results are doubtful; see the notes after them.", "values": {"plasma_frequency_eV": 1.2, "rms_fermi_velocity_1e5_m_per_s": 1.51, "resistivity_times_mean_free_path_1e-16_ohm_m2": 55.2, "lowest_plasma_frequency_eV": 0.17, "highest_plasma_frequency_eV": 1.47, "resistivity_times_mean_free_path_along_best_axis_1e-16_ohm_m2": 37.2, "resistivity_times_mean_free_path_along_worst_axis_1e-16_ohm_m2": null, "spin_polarisation_of_current_percent": 100}, "structure": {"cell": {"a": 3.875, "c": 9.159}, "sites": [["Pu", "1a", 0, 0, 0], ["Cm", "2d", "1/3", "2/3", 0.3325], ["O", "2c", 0, 0, 0.2307], ["O", "2d", "1/3", "2/3", 0.0701], ["O", "2d", "1/3", "2/3", 0.5889]], "relaxed_in": "r²SCAN+U (U = 1 eV on Pu)", "starting_structure": "a guess, made by putting other elements into another crystal's structure, with its cell estimated from like compounds, by learned potentials and a fit to DFT's volumes"}, "ground_state": {"method": "r²SCAN+U", "program": "dft", "energy_above_hull_meV_per_atom": 0, "magnetic_order": "ferromagnetic", "kind_of_order_is_decided_in_this_method": false}, "notes_on_the_results": {"notes": ["The plasma frequency is 1.47 eV in the ab plane and 0.17 along c, with a root mean square of 1.20.", "The resistivity times λ is 37.2 × 10⁻¹⁶ Ω m² in the ab plane and 1500 along c, with a harmonic mean of 55.2. A product of over 999 isn't given as a value, since it is only rough, and the k-mesh's noise can make it far too low.", "The mean plasma frequency is 1.20 eV for the majority spin and 0.00 eV for the minority spin, which add in squares. In these sums the two spins have 0.32 and 0.00 states per eV and atom. With one relaxation time, the current's spin polarisation is 100%, in favour of the majority spin.", "A plasma frequency under 0.2 eV may be mostly the k-mesh's noise.", "In this method it has few carriers, whose number rests on a slight overlap of the bands, so these figures are only rough.", "The remaining notes are on the crystal's structure and ground state.", "The ground state's moments on plutonium are the spins alone, without the orbital moments that spin–orbit coupling brings. The real moments on plutonium, and their order, may be quite different, or they may vanish.", "The magnetic order is undecided, since the lowest states are too close to rank with confidence.", "The crystal comes out as a metal with its U, which suits insulators: a U favours moments, and an order of charges or orbitals that would open a gap can be missed."]}, "run_times": {"this_property": ["r²SCAN+U single point with band energies, 5 runs (9 atoms, 1,536 k-points, spin-polarised): from 27 s (bands at 204 k-points) to 75 s (bands at 320 k-points) on 16 vCPUs, summing to 3.6 min.", "BoltzTraP2, band interpolation and Boltzmann transport, 3 runs (9 atoms, 6 bands): from 3 s (69 irreducible k-points) to 4 s (449 irreducible k-points) on 4 vCPUs (Intel Xeon), summing to 10 s.", "Together these used 59 vCPU-minutes."]}}